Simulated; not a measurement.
{"material": "P-4m2 AlInP₂(100) [zincblende (110)] on Fm-3m LuN(100)", "family": "junctions of semiconductors and insulators", "design": {"substrate": "LuN", "film": "AlInP2", "fit": 1}, "method": "One abrupt interface between two stoichiometric slabs in vacuum, at 0 K, with the film strained to the substrate. Indices are on the axes of each space group's standard setting. Each crystal was relaxed beforehand in r²SCAN+rVV10 in VASP. The learned potential PET-MAD ranked its faces and endings, and with D3 chose the arrangement, and but for magnetic metals and some other magnets set the film's thinning and inner displacements and each slab's far face, which DFT holds as they are. r²SCAN+rVV10 in our DFT code (PAW, 480 eV, dipole correction) relaxed up to 6 Å on each side of the interface, and the same atoms of each slab alone, for up to three pairs of endings. The values are those of the pair with the highest work of separation less the cost of its two cuts, which is the potential's less what the bare slabs gain in DFT. Band edges are those of the unstrained bulk crystals in HSE06, plus any spin–orbit shift from r²SCAN in VASP, lined up by the atoms' potentials in each slab's middle, and followed to the interface along any field there.", "check_against_measurements": {"summary": "The valence offsets were compared with published measurements on 103 pairs, whatever face was measured, and the conduction offsets on 40, many of them derived from measured gaps. They were 0.91 and 0.93 eV off (root mean square). Half of the valence offsets were within 0.38 eV, but 19 missed by over 1 eV, and the worst by 3.9 eV. Sorted afterwards, those with a face that is said to be made neutral by a partly filled plane, or with a warning of a field, did no better than predicting no change, and those with a gap of over 6 eV were about 1.2 eV off. The work and the dipole are unchecked. About a fifth of the library was added after this comparison: most of its magnets, ordered alloys and semimetals, every crystal of over 24 atoms, and those with Pr, Nd or a noble gas.", "properties": {"valence offset": {"bar": "missed, with a mean error in a change of 0.92 eV, against a bar of 0.35 and 1.76 for predicting no change", "least_change_taken_as_resolved": "0.95 eV"}, "conduction offset": {"bar": "missed, with a mean error in a change of 0.70 eV, against a bar of 0.35 and 1.42 for predicting no change", "least_change_taken_as_resolved": "0.95 eV"}}}, "known_limit": "Where our DFT code holds a lanthanide's 4f shell in the core, it uses pslibrary's PAW files with an added f projector. That projector was set by agreement with VASP, so a repeat in VASP isn't wholly independent.", "warnings": ["Under this face, AlInP₂'s ordered cell has planes with unlike shares of In and Al, where a random alloy's are alike. So its bare levels and the values belong to this ordering and ending, and needn't be the alloy's.", "The 4f electrons of Lu are held in the core, as for a trivalent atom, by pslibrary's PAW files with an added f projector that was set by agreement with VASP.", "AlInP₂ is a small ordered cell, which stands for a crystal whose mixed atoms are usually disordered. Its gap and band edges may differ from a random one's by a few tenths of an eV.", "Nothing tests how far the two crystals would react in time, or whether this interface could be grown. Other faces, endings or oxygen contents can give very different values."], "substrate": {"formula": "LuN", "space_group": "Fm-3m", "lattice_lengths_A": [4.716, 4.716, 4.716], "face": "(100)", "cells_in_the_ending": 1, "outer_planes_before_relaxing": "LuN, LuN at 2.4 Å", "on_the_relaxed_bare_face": "each element's outermost atom lies at a depth of 0.0 Å for Lu and 0.0 Å for N", "hse06_gap_eV": 1.06, "r2scan_rvv10_gap_without_spin_orbit_coupling_eV": 0.58, "spin_orbit_coupling_included": true, "bare_ionisation_energy_eV": 3.95, "bare_electron_affinity_eV": 2.88}, "film": {"formula": "AlInP2", "space_group": "P-4m2", "lattice_lengths_A": [4.0, 4.0, 5.688], "face": "(100)", "cells_in_the_ending": 1, "outer_planes_before_relaxing": "AlP, InP at 2.0 Å", "on_the_relaxed_bare_face": "each element's outermost atom lies at a depth of 0.0 Å for P, 0.7 Å for Al and 2.2 Å for In", "note": "The lattice lengths are the unstrained crystal's, and the bare levels the strained film's.", "hse06_gap_eV": 2.19, "r2scan_rvv10_gap_without_spin_orbit_coupling_eV": 1.84, "spin_orbit_coupling_included": true, "bare_ionisation_energy_eV": 5.91, "bare_electron_affinity_eV": 3.72}, "fit": "3 cells of AlInP₂(100) on 6 of LuN(100), with [011] along [011], in 66.7 Å² and 180 atoms; the film is strained by +1.9% and −4.1% in the plane and +1.2% along its normal", "values": {"valence_offset_eV": 0.22, "conduction_offset_eV": 1.35, "work_of_separation_J_per_m2": 0.83, "shortest_distance_across_A": 1.96, "interface_dipole_eV": 2.19, "alignment": "staggered (type II), with the lower conduction edge in LuN and the higher valence edge in AlInP₂"}, "standard_errors": {}, "definitions": {"valence_offset_eV": "The film's valence edge less the substrate's.", "conduction_offset_eV": "The film's conduction edge less the substrate's.", "work_of_separation_J_per_m2": "The energy to part the interface into two relaxed slabs, with the film still strained.", "shortest_distance_across_A": "The shortest distance between an atom of the substrate and one of the film.", "interface_dipole_eV": "How far joining raises the film's levels against the substrate's, from where a common vacuum level puts them."}, "search": ["the learned potential PET-MAD, with D3's dispersion, relaxed 32 placings of 2 pairs of endings, and has a work of separation of 0.96 J/m² for this one", "LuN ends, before relaxing and in one cell of its face, in LuN, LuN at 2.4 Å", "AlInP₂ ends, before relaxing and in one cell of its face, in AlP, InP at 2.0 Å", "AlInP₂'s indices are on its ordered cell's axes, and its (100) is the (110) face of its parent zincblende"], "other_endings": ["in the same DFT with AlInP₂ ending in InP, AlP at 2.0 Å, which ranks 0.08 J/m² behind: valence offset −0.36 eV, conduction offset +0.76 eV, dipole +1.42 eV and work of separation 0.74 J/m², with a bare ionisation energy of 5.72 eV for AlInP₂ and In–N nearest across (its joined cell's furthest atom, of In, moved 0.52 Å)"], "bonding": "shortest distance across 1.96 Å (Al–N, the film's atom first); contacts within 1.17 times their covalent radii and 0.7 Å of both atoms' shortest: Al–N 3.0 per nm² at 1.96–2.00 Å, P–Lu 6.0 per nm² at 2.70–3.19 Å, Al–Lu 1.5 per nm² at 3.60 Å", "structure": {"cell_A": [[6.669, 0.0, 0.0], [0.0, 10.004, 0.0], [0.0, 0.0, 56.0]], "symbols": "Lu N Lu N Lu N Lu N Lu N Lu N Lu N Lu N Lu N Lu N Lu N Lu N Lu N Lu N Lu N Lu N Lu N Lu N Lu N Lu N Lu N Lu N Lu N Lu N Lu N Lu N Lu N Lu N Lu N Lu N Lu N Lu N Lu N Lu N Lu N Lu N Lu N Lu N Lu N Lu N Lu N Lu N Lu N Lu N Lu N Lu N Lu N Lu N Lu N Lu N Lu N Lu N Lu N Lu N Lu N Lu N Lu N Lu N Lu N Lu N In P Al P In P Al P In P Al P In P Al P In P Al P In P Al P In P Al P In P Al P In P Al P In P Al P In P Al P In P Al P In P Al P In P Al P In P Al P", "substrate_atoms": 120, "positions_from_the_learned_potential_A": [[1.67, 1.67, 7.01], [3.34, 3.34, 7.01], [0.0, 10.0, 9.31], [1.67, 1.67, 9.29], [1.67, 1.67, 11.65], [3.33, 0.0, 11.65], [0.0, 0.0, 14.01], [1.67, 1.67, 14.01], [1.67, 1.67, 16.37], [0.0, 0.0, 16.37], [0.0, 0.0, 18.73], [1.67, 1.67, 18.73], [1.67, 1.67, 21.08], [0.0, 0.0, 21.08], [0.0, 0.0, 23.44], [1.67, 1.67, 23.44], [1.66, 1.65, 25.76], [0.02, 9.99, 25.79], [6.57, 0.05, 28.14], [1.71, 1.7, 27.94], [1.67, 5.0, 7.01], [3.34, 6.67, 7.01], [0.0, 3.33, 9.31], [1.67, 5.0, 9.29], [1.67, 5.0, 11.65], [3.33, 3.33, 11.65], [0.0, 3.33, 14.01], [1.67, 5.0, 14.01], [1.67, 5.0, 16.37], [0.0, 3.33, 16.37], [0.0, 3.33, 18.73], [1.67, 5.0, 18.73], [1.67, 5.0, 21.08], [0.0, 3.33, 21.08], [0.0, 3.33, 23.44], [1.67, 5.0, 23.44], [1.69, 5.01, 25.81], [6.65, 3.34, 25.82], [0.1, 3.28, 28.12], [1.64, 5.05, 28.01], [1.67, 8.34, 7.01], [3.34, 0.0, 7.01], [0.0, 6.67, 9.31], [1.67, 8.34, 9.29], [1.67, 8.34, 11.65], [3.33, 6.67, 11.65], [0.0, 6.67, 14.01], [1.67, 8.34, 14.01], [1.67, 8.34, 16.37], [0.0, 6.67, 16.37], [0.0, 6.67, 18.73], [1.67, 8.34, 18.73], [1.67, 8.34, 21.08], [0.0, 6.67, 21.08], [0.0, 6.67, 23.44], [1.67, 8.34, 23.44], [1.66, 8.33, 25.73], [0.0, 6.68, 25.82], [0.01, 6.62, 28.14], [1.64, 8.24, 28.6], [5.0, 1.67, 7.01], [0.0, 3.34, 7.01], [3.34, 10.0, 9.31], [5.0, 1.67, 9.29], [5.0, 1.67, 11.65], [6.67, 0.0, 11.65], [3.33, 0.0, 14.01], [5.0, 1.67, 14.01], [5.0, 1.67, 16.37], [3.33, 0.0, 16.37], [3.33, 0.0, 18.73], [5.0, 1.67, 18.73], [5.0, 1.67, 21.08], [3.33, 0.0, 21.08], [3.33, 0.0, 23.44], [5.0, 1.67, 23.44], [5.0, 1.67, 25.78], [3.29, 9.99, 25.8], [3.33, 0.04, 28.12], [4.98, 1.65, 28.06], [5.0, 5.0, 7.01], [0.0, 6.67, 7.01], [3.34, 3.33, 9.31], [5.0, 5.0, 9.29], [5.0, 5.0, 11.65], [6.67, 3.33, 11.65], [3.33, 3.33, 14.01], [5.0, 5.0, 14.01], [5.0, 5.0, 16.37], [3.33, 3.33, 16.37], [3.33, 3.33, 18.73], [5.0, 5.0, 18.73], [5.0, 5.0, 21.08], [3.33, 3.33, 21.08], [3.33, 3.33, 23.44], [5.0, 5.0, 23.44], [5.01, 4.99, 25.78], [3.37, 3.36, 25.78], [3.32, 3.29, 28.13], [5.08, 4.91, 28.38], [5.0, 8.34, 7.01], [0.0, 0.0, 7.01], [3.34, 6.67, 9.31], [5.0, 8.34, 9.29], [5.0, 8.34, 11.65], [6.67, 6.67, 11.65], [3.33, 6.67, 14.01], [5.0, 8.34, 14.01], [5.0, 8.34, 16.37], [3.33, 6.67, 16.37], [3.33, 6.67, 18.73], [5.0, 8.34, 18.73], [5.0, 8.34, 21.08], [3.33, 6.67, 21.08], [3.33, 6.67, 23.44], [5.0, 8.34, 23.44], [4.99, 8.33, 25.79], [3.34, 6.67, 25.86], [3.36, 6.7, 28.27], [4.94, 8.45, 27.95], [1.7, 5.07, 48.41], [6.16, 4.14, 48.99], [5.32, 4.78, 46.87], [3.16, 3.84, 46.81], [2.02, 4.83, 44.76], [6.31, 4.03, 44.8], [5.34, 4.77, 42.77], [3.19, 3.83, 42.77], [2.03, 4.81, 40.75], [6.33, 4.01, 40.74], [5.34, 4.77, 38.72], [3.19, 3.83, 38.72], [2.03, 4.81, 36.7], [6.33, 4.01, 36.7], [5.32, 4.75, 34.63], [3.14, 3.85, 34.66], [1.88, 4.88, 32.71], [6.21, 4.05, 32.51], [5.08, 4.9, 30.39], [3.0, 3.83, 30.73], [3.93, 8.41, 48.41], [1.72, 7.48, 48.99], [0.87, 8.11, 46.87], [5.39, 7.18, 46.81], [4.24, 8.16, 44.76], [1.86, 7.37, 44.8], [0.89, 8.11, 42.77], [5.41, 7.17, 42.77], [4.25, 8.14, 40.75], [1.88, 7.35, 40.74], [0.89, 8.11, 38.72], [5.41, 7.17, 38.72], [4.25, 8.14, 36.7], [1.88, 7.35, 36.7], [0.93, 8.12, 34.64], [5.46, 7.14, 34.71], [4.35, 8.03, 32.65], [1.93, 7.4, 32.56], [1.05, 8.27, 30.48], [5.45, 7.19, 30.59], [6.15, 1.74, 48.41], [3.94, 0.81, 48.99], [3.09, 1.44, 46.87], [0.94, 0.51, 46.81], [6.47, 1.49, 44.76], [4.09, 0.7, 44.8], [3.11, 1.44, 42.77], [0.96, 0.5, 42.77], [6.48, 1.47, 40.75], [4.11, 0.68, 40.74], [3.11, 1.44, 38.72], [0.96, 0.5, 38.72], [6.48, 1.47, 36.7], [4.11, 0.68, 36.7], [3.09, 1.46, 34.74], [0.96, 0.51, 34.7], [6.44, 1.56, 32.74], [4.16, 0.56, 32.83], [2.86, 1.61, 31.26], [0.86, 0.61, 30.69]], "relaxed_positions_A": [[1.67, 1.67, 7.01], [3.34, 3.34, 7.01], [0.0, 10.0, 9.31], [1.67, 1.67, 9.29], [1.67, 1.67, 11.65], [3.33, 0.0, 11.65], [0.0, 0.0, 14.01], [1.67, 1.67, 14.01], [1.67, 1.67, 16.37], [0.0, 0.0, 16.37], [0.0, 0.0, 18.73], [1.67, 1.67, 18.73], [1.67, 1.67, 21.08], [0.0, 0.0, 21.08], [0.0, 0.0, 23.44], [1.67, 1.67, 23.44], [1.66, 1.64, 25.77], [0.03, 9.98, 25.8], [6.55, 0.05, 28.15], [1.72, 1.71, 27.94], [1.67, 5.0, 7.01], [3.34, 6.67, 7.01], [0.0, 3.33, 9.31], [1.67, 5.0, 9.29], [1.67, 5.0, 11.65], [3.33, 3.33, 11.65], [0.0, 3.33, 14.01], [1.67, 5.0, 14.01], [1.67, 5.0, 16.37], [0.0, 3.33, 16.37], [0.0, 3.33, 18.73], [1.67, 5.0, 18.73], [1.67, 5.0, 21.08], [0.0, 3.33, 21.08], [0.0, 3.33, 23.44], [1.67, 5.0, 23.44], [1.7, 5.0, 25.82], [6.64, 3.34, 25.82], [0.11, 3.28, 28.14], [1.64, 5.06, 28.0], [1.67, 8.34, 7.01], [3.34, 0.0, 7.01], [0.0, 6.67, 9.31], [1.67, 8.34, 9.29], [1.67, 8.34, 11.65], [3.33, 6.67, 11.65], [0.0, 6.67, 14.01], [1.67, 8.34, 14.01], [1.67, 8.34, 16.37], [0.0, 6.67, 16.37], [0.0, 6.67, 18.73], [1.67, 8.34, 18.73], [1.67, 8.34, 21.08], [0.0, 6.67, 21.08], [0.0, 6.67, 23.44], [1.67, 8.34, 23.44], [1.66, 8.33, 25.73], [0.0, 6.68, 25.83], [0.03, 6.61, 28.15], [1.63, 8.22, 28.63], [5.0, 1.67, 7.01], [0.0, 3.34, 7.01], [3.34, 10.0, 9.31], [5.0, 1.67, 9.29], [5.0, 1.67, 11.65], [6.67, 0.0, 11.65], [3.33, 0.0, 14.01], [5.0, 1.67, 14.01], [5.0, 1.67, 16.37], [3.33, 0.0, 16.37], [3.33, 0.0, 18.73], [5.0, 1.67, 18.73], [5.0, 1.67, 21.08], [3.33, 0.0, 21.08], [3.33, 0.0, 23.44], [5.0, 1.67, 23.44], [5.0, 1.68, 25.79], [3.28, 9.98, 25.79], [3.33, 0.04, 28.11], [4.97, 1.64, 28.04], [5.0, 5.0, 7.01], [0.0, 6.67, 7.01], [3.34, 3.33, 9.31], [5.0, 5.0, 9.29], [5.0, 5.0, 11.65], [6.67, 3.33, 11.65], [3.33, 3.33, 14.01], [5.0, 5.0, 14.01], [5.0, 5.0, 16.37], [3.33, 3.33, 16.37], [3.33, 3.33, 18.73], [5.0, 5.0, 18.73], [5.0, 5.0, 21.08], [3.33, 3.33, 21.08], [3.33, 3.33, 23.44], [5.0, 5.0, 23.44], [5.01, 4.98, 25.79], [3.38, 3.37, 25.77], [3.33, 3.29, 28.14], [5.09, 4.91, 28.41], [5.0, 8.34, 7.01], [0.0, 0.0, 7.01], [3.34, 6.67, 9.31], [5.0, 8.34, 9.29], [5.0, 8.34, 11.65], [6.67, 6.67, 11.65], [3.33, 6.67, 14.01], [5.0, 8.34, 14.01], [5.0, 8.34, 16.37], [3.33, 6.67, 16.37], [3.33, 6.67, 18.73], [5.0, 8.34, 18.73], [5.0, 8.34, 21.08], [3.33, 6.67, 21.08], [3.33, 6.67, 23.44], [5.0, 8.34, 23.44], [4.99, 8.32, 25.81], [3.34, 6.67, 25.86], [3.36, 6.72, 28.27], [4.91, 8.47, 27.95], [1.7, 5.06, 48.46], [6.16, 4.14, 49.04], [5.32, 4.77, 46.92], [3.17, 3.84, 46.86], [2.02, 4.82, 44.81], [6.31, 4.02, 44.85], [5.34, 4.77, 42.82], [3.19, 3.83, 42.82], [2.03, 4.8, 40.8], [6.33, 4.01, 40.8], [5.34, 4.77, 38.77], [3.19, 3.83, 38.77], [2.03, 4.8, 36.75], [6.33, 4.01, 36.75], [5.33, 4.74, 34.67], [3.14, 3.85, 34.71], [1.87, 4.87, 32.75], [6.19, 4.05, 32.52], [5.06, 4.93, 30.41], [2.99, 3.83, 30.76], [3.93, 8.4, 48.46], [1.72, 7.47, 49.04], [0.87, 8.1, 46.92], [5.39, 7.17, 46.86], [4.24, 8.15, 44.81], [1.87, 7.36, 44.85], [0.89, 8.1, 42.82], [5.41, 7.16, 42.82], [4.25, 8.14, 40.8], [1.88, 7.34, 40.8], [0.89, 8.1, 38.77], [5.41, 7.16, 38.77], [4.25, 8.14, 36.75], [1.88, 7.34, 36.75], [0.93, 8.11, 34.68], [5.46, 7.13, 34.76], [4.33, 8.02, 32.71], [1.91, 7.39, 32.59], [1.05, 8.28, 30.5], [5.45, 7.21, 30.63], [6.15, 1.73, 48.46], [3.94, 0.8, 49.04], [3.1, 1.44, 46.92], [0.94, 0.5, 46.86], [6.47, 1.48, 44.81], [4.09, 0.69, 44.85], [3.12, 1.43, 42.82], [0.97, 0.49, 42.82], [6.48, 1.47, 40.8], [4.11, 0.67, 40.8], [3.12, 1.43, 38.77], [0.97, 0.49, 38.77], [6.48, 1.47, 36.75], [4.11, 0.67, 36.75], [3.09, 1.45, 34.78], [0.96, 0.5, 34.74], [6.44, 1.55, 32.78], [4.15, 0.56, 32.86], [2.84, 1.63, 31.31], [0.87, 0.61, 30.71]], "largest_force_eV_per_A": 0.024}, "run_times": ["structure search with the learned potential PET-MAD and D3 (180 atoms): 292 s on 16 vCPUs (AMD EPYC).", "r²SCAN+rVV10 potentials and edges of a bulk crystal in our DFT code (2 atoms): 7 s on 16 vCPUs (AMD EPYC).", "HSE06 band edges of a bulk crystal in our DFT code (2 atoms): 9 s on 16 vCPUs (AMD EPYC).", "r²SCAN+rVV10 potentials and edges of a bulk crystal in our DFT code (4 atoms): 5 s on 16 vCPUs (AMD EPYC).", "HSE06 band edges of a bulk crystal in our DFT code (4 atoms): 7 s on 16 vCPUs (AMD EPYC).", "r²SCAN+rVV10 relaxation of a slab in our DFT code, 3 runs (120 to 180 atoms): 753 to 8,407 s each on 16 vCPUs (AMD EPYC, Intel Xeon).", "r²SCAN+rVV10 single point of a slab in our DFT code, 3 runs (120 to 180 atoms): 193 to 3,337 s each on 16 vCPUs (AMD EPYC, Intel Xeon).", "r²SCAN+rVV10 relaxation of a slab in our DFT code, 2 runs (60 atoms): 79 to 87 s each on 16 vCPUs (Intel Xeon).", "r²SCAN+rVV10 single point of a slab in our DFT code, 2 runs (60 atoms): 48 to 53 s each on 16 vCPUs (Intel Xeon)."]}